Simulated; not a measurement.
{"material": "amorphous Al₅₄Sc₂₃Si₂₃ oxide", "family": "silicate, aluminate and oxynitride glasses", "design": {"Al": 54, "Mg": 0, "Sr": 0, "La": 0, "Y": 0, "Sc": 23, "Ta": 0, "Ti": 0, "nitrogen": 0}, "nominal_atomic_percent": {"Al": 20.65, "Sc": 8.79, "Si": 8.79, "O": 61.76}, "method": "One small cell of this glass, which a learned potential quenched from the melt. r²SCAN in the DFT code relaxed the atoms without spin, in a cell whose volume the potential had set, and HSE06 was run on the result. A gap lies between a cell's highest filled and lowest empty levels at Γ, so tail and defect states count. The formation energy is from the elements' crystals and O₂ and N₂ molecules, with no correction. The quench is many orders of magnitude faster than any real melt's, and the glass has no hydrogen or pores, so a deposited film may be denser or lighter. This composition may crystallise or unmix when it is really melted.", "check_against_measurements": "None of these values has been checked against measurements.", "atoms_in_the_cell": {"Al": 17, "O": 50, "Sc": 7, "Si": 7}, "shows_crystalline_order": false, "formation_energy_ev_per_atom": -3.187, "r2scan_gap_ev": 4.356, "hse06_gap_ev": 5.564, "relaxation": {"converged": true, "steps": 7, "energy_change_ev": -0.096, "largest_force_left_ev_per_angstrom": 0.048}, "structure_from_the_learned_potential": {"cubic_cell_side_angstrom": 9.966, "positions_angstrom": {"Al": [[7.786, 4.878, 7.194], [4.935, 2.503, 1.492], [9.577, 5.761, 2.092], [1.048, 0.399, 2.083], [6.31, 9.717, 7.711], [1.747, 9.547, 7.598], [7.345, 4.37, 0.14], [6.41, 2.302, 8.68], [9.94, 3.854, 4.706], [2.179, 7.642, 1.971], [4.756, 6.556, 0.772], [1.673, 6.913, 5.395], [9.954, 3.229, 1.944], [4.022, 7.535, 3.919], [1.8, 2.379, 9.767], [1.577, 4.416, 7.154], [8.364, 8.285, 2.055]], "O": [[1.305, 2.866, 5.375], [0.954, 5.324, 5.724], [5.072, 3.484, 8.377], [3.316, 4.129, 6.788], [8.344, 7.494, 0.536], [2.13, 9.247, 1.259], [8.704, 6.895, 3.085], [3.459, 7.177, 5.72], [9.789, 0.799, 5.569], [3.448, 2.207, 0.6], [6.069, 5.438, 1.382], [5.368, 8.597, 6.792], [4.741, 9.115, 4.041], [7.221, 4.688, 3.841], [1.05, 6.488, 1.155], [3.392, 5.637, 0.265], [8.296, 6.428, 6.429], [3.13, 8.478, 8.165], [7.857, 3.498, 8.496], [1.401, 5.585, 8.496], [4.586, 6.22, 7.83], [6.124, 4.709, 6.389], [6.604, 1.196, 3.921], [5.136, 2.151, 6.021], [0.045, 0.031, 7.988], [1.715, 0.832, 3.626], [1.035, 8.165, 6.436], [6.926, 9.044, 2.572], [8.765, 4.443, 1.175], [5.055, 3.584, 2.933], [7.266, 5.795, 8.895], [5.009, 0.738, 1.868], [1.369, 3.97, 0.649], [0.611, 1.753, 1.055], [5.688, 7.754, 9.868], [6.393, 2.832, 0.491], [7.536, 8.52, 8.255], [9.533, 9.507, 2.434], [0.401, 4.596, 3.136], [2.444, 0.89, 8.796], [2.106, 7.37, 3.714], [3.928, 7.432, 2.036], [5.23, 0.798, 8.703], [8.014, 8.77, 5.102], [5.344, 6.282, 3.863], [1.087, 2.941, 8.107], [2.4, 0.643, 6.23], [9.224, 2.432, 3.436], [8.601, 3.599, 5.99], [7.371, 1.173, 7.541]], "Sc": [[9.318, 1.892, 7.405], [3.726, 1.978, 7.267], [8.536, 0.508, 3.973], [3.778, 0.11, 0.135], [7.409, 6.85, 4.725], [9.066, 8.545, 6.774], [6.554, 2.972, 5.006]], "Si": [[5.89, 4.988, 2.981], [7.202, 7.378, 9.371], [4.765, 4.685, 7.322], [5.736, 0.012, 3.149], [1.827, 5.411, 0.058], [4.129, 7.654, 7.166], [1.361, 1.264, 5.118]]}}, "structure_relaxed_by_dft": {"cubic_cell_side_angstrom": 9.966, "positions_angstrom": {"Al": [[7.779, 4.845, 7.174], [4.938, 2.516, 1.52], [9.58, 5.77, 2.07], [1.057, 0.413, 2.098], [6.307, 9.715, 7.695], [1.741, 9.541, 7.595], [7.341, 4.376, 0.134], [6.398, 2.304, 8.681], [9.935, 3.851, 4.681], [2.17, 7.652, 1.973], [4.748, 6.54, 0.778], [1.668, 6.92, 5.394], [0.005, 3.235, 1.938], [4.009, 7.542, 3.916], [1.786, 2.372, 9.761], [1.565, 4.377, 7.112], [8.372, 8.312, 2.057]], "O": [[1.304, 2.885, 5.394], [0.938, 5.331, 5.712], [5.044, 3.469, 8.381], [3.315, 4.105, 6.792], [8.337, 7.501, 0.547], [2.138, 9.263, 1.28], [8.733, 6.917, 3.074], [3.452, 7.171, 5.72], [9.792, 0.82, 5.557], [3.45, 2.208, 0.61], [6.065, 5.436, 1.393], [5.362, 8.586, 6.789], [4.727, 9.122, 4.035], [7.246, 4.73, 3.845], [1.069, 6.487, 1.127], [3.412, 5.61, 0.23], [8.287, 6.401, 6.415], [3.117, 8.465, 8.154], [7.84, 3.501, 8.497], [1.414, 5.563, 8.456], [4.582, 6.208, 7.813], [6.112, 4.665, 6.39], [6.616, 1.195, 3.961], [5.135, 2.115, 5.997], [0.039, 0.025, 7.984], [1.734, 0.864, 3.63], [1.029, 8.166, 6.437], [6.945, 9.061, 2.613], [8.77, 4.451, 1.163], [5.104, 3.589, 2.971], [7.267, 5.806, 8.896], [5.023, 0.763, 1.898], [1.38, 3.97, 0.634], [0.606, 1.752, 1.055], [5.683, 7.74, 9.889], [6.389, 2.839, 0.494], [7.521, 8.513, 8.265], [9.548, 9.517, 2.468], [0.409, 4.609, 3.114], [2.433, 0.877, 8.824], [2.091, 7.393, 3.715], [3.914, 7.42, 2.035], [5.224, 0.798, 8.691], [8.043, 8.75, 5.145], [5.352, 6.305, 3.861], [1.061, 2.919, 8.103], [2.379, 0.666, 6.249], [9.253, 2.433, 3.426], [8.595, 3.591, 5.975], [7.37, 1.172, 7.54]], "Sc": [[9.318, 1.853, 7.408], [3.736, 1.976, 7.234], [8.546, 0.516, 3.978], [3.769, 0.154, 0.137], [7.418, 6.868, 4.715], [9.072, 8.469, 6.809], [6.526, 2.994, 4.986]], "Si": [[5.91, 5.013, 2.996], [7.19, 7.384, 9.385], [4.754, 4.671, 7.324], [5.739, 0.026, 3.173], [1.839, 5.402, 0.025], [4.121, 7.645, 7.164], [1.364, 1.285, 5.12]]}}, "run_times": ["a learned potential's quench at 7 K/ps in LAMMPS, 4 melts to a run, 4 runs (400 atoms): 3,235 to 3,305 s each on 4 vCPUs (Intel Xeon).", "a learned potential's quench of 6 small cells in LAMMPS (81 atoms): 215 s on 4 vCPUs (Intel Xeon).", "r²SCAN relaxation, 6 runs (81 atoms): 21 to 32 s each on 16 vCPUs (AMD EPYC, Intel Xeon).", "r²SCAN single point, 6 runs (81 atoms): 5 to 10 s each on 16 vCPUs (AMD EPYC, Intel Xeon).", "HSE06 single point, 6 runs (81 atoms): 11 to 21 s each on 16 vCPUs (AMD EPYC, Intel Xeon)."]}